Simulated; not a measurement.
{"series": "Local modes of C_Si–C_i in 4H-SiC, by charge", "what_changes": "the charge", "about": "These values are gathered from the members' own records, and the series may have further members that aren't given here. A pair of members is compared in the methods that have both. The methods disagree on it if two put it in opposite orders, each by more than any stated margin, and it's otherwise too close to tell if one is within that margin. Signs are counted likewise. A percentage is null where the mean size is within the margin. Agreement between methods doesn't show that they're right.", "quantities": [{"quantity": "the harmonic wavenumber of the highest local vibrational mode of the defect's light atoms and their neighbours, in cm⁻¹", "methods_and_checks": ["Plane-wave PAW DFT in VASP, by finite displacements, in cells of 64 to 224 sites. Each method relaxes the defect itself, on one fixed lattice. A mode counts as local only outside the host's phonon bands, so a defect with none may still vibrate faster than one whose mode lies in a gap between them. Another method's value is for the mode that is highest in r²SCAN, though it may not be that method's own highest. It's r²SCAN's value times their ratio, which may be from a smaller cell or fewer k-points. A small v is a vacancy. For modes of heavier atoms, r²SCAN passed a check against 45 measured lines in semiconductors, with none in an oxide. It found no mode for one. Its harmonic values of the rest were 2.0% off on average and 9% at worst, and its changes between defects in one host were 8% off, with the right sign in 269 of the 270 that were over 3%. HSE06 was about 2% off, and PBEsol and RPBE 3 to 4% too low."], "members": [{"member": "-1", "note": "In r²SCAN it lies 39% above the host's phonon bands. The light atom with the largest share is C (50%), which is nearest to C at 1.43 Å and C at 1.51 Å.", "r²SCAN": 1331.0, "HSE06": 1352.0, "PBEsol": 1324.0, "RPBE": 1316.0}, {"member": "+1", "note": "In r²SCAN it lies 49% above the host's phonon bands. The light atom with the largest share is C (50%), which is nearest to C at 1.40 Å and C at 1.52 Å.", "r²SCAN": 1424.0, "HSE06": 1443.0, "RPBE": 1406.0}, {"member": "+2", "note": "In r²SCAN it lies 49% above the host's phonon bands. The light atom with the largest share is C (49%), which is nearest to C at 1.40 Å and C at 1.46 Å.", "r²SCAN": 1427.0, "HSE06": 1449.0, "PBEsol": 1409.0, "RPBE": 1407.0}], "agreement": {"margin": 10.0, "all methods": {"on_each_member's_sign": {"agree": 3, "disagree": 0}, "on_each_pair's_order": {"agree": 2, "disagree": 0, "too_close_to_tell": 1}}, "HSE06 against r²SCAN": {"on_each_member's_sign": {"agree": 3, "disagree": 0}, "on_each_pair's_order": {"agree": 2, "disagree": 0, "too_close_to_tell": 1}, "mean_difference": 20.7, "mean_absolute_difference_as_percent_of_the_mean_size": 1.5, "mean_absolute_difference_in_changes_between_members_as_percent_of_their_mean_size": 3.1}, "RPBE against r²SCAN": {"on_each_member's_sign": {"agree": 3, "disagree": 0}, "on_each_pair's_order": {"agree": 2, "disagree": 0, "too_close_to_tell": 1}, "mean_difference": -17.7, "mean_absolute_difference_as_percent_of_the_mean_size": 1.3, "mean_absolute_difference_in_changes_between_members_as_percent_of_their_mean_size": 5.2}, "PBEsol against r²SCAN": {"on_each_member's_sign": {"agree": 2, "disagree": 0}, "on_each_pair's_order": {"agree": 1, "disagree": 0}, "mean_difference": -12.5, "mean_absolute_difference_as_percent_of_the_mean_size": 0.9, "mean_absolute_difference_in_changes_between_members_as_percent_of_their_mean_size": 11.5}}}]}